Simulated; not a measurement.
{"formula": "LaBiRu2O7", "space_group": "Imma", "property": "lattice thermal conductivity", "of": {"temperature_K": 300}, "method": {"name": "harmonic phonons by finite displacements in r²SCAN", "program": "Our DFT code for the forces and phonopy 4.13 for the interpolation, with our own scripts for the force constants and sums", "known_error": "In our tests of r²SCAN, 11 of 136 crystals with a measured structure had an imaginary mode, and in 7 crystals whose lowest mode was at 20i to 73i cm⁻¹, VASP's lay within 9 cm⁻¹ of it."}, "notes": ["The electrons are smeared by 0.15 eV, which weakens any anomaly that comes from the Fermi surface.", "The k-points can move a metal's low modes far: in our tests a denser mesh raised one by half in one metal, and made a large imaginary one real in another.", "The spectrum is that of this magnetic state, and weak moments that the real metal lacks could hide an instability.", "The vibrations are calculated without spin–orbit coupling, which can shift them with such heavy atoms.", "The remaining notes are on the crystal's structure and ground state.", "Without a U, r²SCAN can turn an insulating oxide or halide with moments into a metal.", "The magnetic orders were compared without spin–orbit coupling, which is strong on Ru, and can change which is lowest.", "r²SCAN can give a metal moments that are too large, or that the real one lacks, and can choose the wrong order."], "caution": "Some of these results are doubtful; see the notes after them.", "structure": {"cell": {"a": 7.311, "b": 7.422, "c": 10.391}, "sites": [["La", "4a", 0, 0, 0], ["Bi", "4c", 0.25, 0.25, 0.25], ["Ru", "4b", 0, 0, 0.5], ["Ru", "4d", 0.25, 0.25, 0.75], ["O", "4e", 0, 0.25, 0.127], ["O", "4e", 0, 0.25, 0.4245], ["O", "4e", 0, 0.25, 0.832], ["O", "16j", 0.1985, 0.0457, 0.6278]], "relaxed_in": "r²SCAN", "starting_structure": "a guess, made by putting other elements into another crystal's structure, and relaxing or resizing it with learned potentials"}, "values": {"conductivity_W_per_m_K": null}, "ground_state": {"method": "r²SCAN", "program": "our DFT code", "energy_above_hull_meV_per_atom": 15, "magnetic_order": "ferrimagnetic", "kind_of_order_is_decided_in_this_method": false}, "notes_on_the_results": {"notes": ["No conductivity was calculated, since the Boltzmann equation needs every phonon to be real.", "The imaginary modes weren't calculated again with more k-points, although too few can make one where the bands are steep.", "There are imaginary modes at 5 of the 5 wavevectors that were calculated. The lowest calculated mode is 56i cm⁻¹ at Γ. It has 80% of its kinetic energy on Bi. Bi moves furthest. So in r²SCAN the crystal would distort at 0 K, but that functional can invent such a mode in a magnetic metal. In our test it gave a stable ferromagnet (hcp Co) a mode of about 250i cm⁻¹ in two codes, where PBEsol has a real one at 266 cm⁻¹."]}, "run_times": {"this_property": ["Our DFT code, r²SCAN single point, 94 runs (spin-polarised): from 32 s (22 atoms, 192 k-points) to 4.1 min (44 atoms, 96 k-points) on 16 vCPUs (AMD EPYC), summing to 4.1 h.", "phonopy, phonon spectrum and thermal properties from given force constants (22 atoms): 3 s on 4 vCPUs (AMD EPYC).", "phonopy, phonon density of states from given force constants (22 atoms): 2 s on 4 vCPUs (AMD EPYC).", "Together these used 66 vCPU-hours."]}}